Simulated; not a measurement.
{"formula": "LaB12H12", "space_group": "P31c", "property": "Bader charges", "method": {"name": "r²SCAN, with Bader's analysis of the density", "program": "our DFT code", "known_error": "In our tests on over 100 crystals, our DFT code's and VASP's mean charges of an element differed by 0.01 e in the median, and by about 0.3 e at most, in perchlorates, where our DFT code's match a calculation with all the electrons."}, "notes": ["Sites are numbered by element in the order of the structure's list, and are given only where an element's atoms differ by 0.05 e or more.", "A Bader charge is not an oxidation state: in a salt it's usually smaller, and in an alloy it also counts how the atoms share the space.", "Our own script averages the atoms' charges, and gives any maximum of the density on a bond between two like atoms of a non-metal or metalloid to those atoms.", "The remaining notes are on the crystal's structure and ground state.", "r²SCAN can choose the wrong magnetic order, or give one to a crystal that really has none."], "caution": "The crystal's structure or ground state is in some doubt; see the notes after the results.", "values": {"mean_charges_e": {"La": 1.73, "B": 0.49, "H": -0.63}, "charges_of_unlike_sites_e": {"B1": 0.45, "B2": 0.51, "B3": 0.5, "B4": 0.5}, "mean_basin_volumes_Å3": {"La": 23.4, "B": 6.6, "H": 10.5}}, "structure": {"cell": {"a": 7.109, "c": 11.198}, "sites": [["La", "2b", "1/3", "2/3", -0.0167], ["B", "6c", 0.0775, 0.4681, 0.3441], ["B", "6c", 0.1331, 0.723, 0.4013], ["B", "6c", 0.1742, 0.5414, 0.492], ["B", "6c", 0.2112, 0.7037, 0.2528], ["H", "6c", 0.0078, 0.7718, 0.9226], ["H", "6c", 0.0651, 0.4535, 0.578], ["H", "6c", 0.1225, 0.7313, 0.169], ["H", "6c", 0.1044, 0.4347, 0.8174]], "relaxed_in": "r²SCAN", "starting_structure": "a guess, made by putting other elements into another crystal's structure, and relaxing or resizing it with learned potentials"}, "ground_state": {"method": "r²SCAN", "program": "our DFT code", "energy_above_hull_meV_per_atom": 0, "magnetic_order": "ferromagnetic", "kind_of_order_is_decided_in_this_method": false}, "notes_on_the_results": {"notes": ["The basins leave out 7% of the cell, where the density is under 0.001 electrons per bohr³.", "The remaining notes are on the crystal's structure and ground state.", "The magnetic order is undecided, since the lowest states are too close to rank with confidence.", "In r²SCAN, a gap as narrow as this crystal's is often half the real one, or less."]}, "run_times": {"this_property": ["Our DFT code, r²SCAN single point with Bader charges (50 atoms, 192 k-points, spin-polarised): 2.5 min on 16 vCPUs (Intel Xeon)."]}}